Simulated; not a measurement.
{"series": "Adsorption of EtOH on the H-ended close-packed faces of group IV", "what_changes": "the crystal", "about": "These values are gathered from the members' own records, and the series may have further members that aren't given here. A pair of members is compared in the methods that have both. The methods disagree on it if two put it in opposite orders, each by more than any stated margin, and it's otherwise too close to tell if one is within that margin. Signs are counted likewise. A percentage is null where the mean size is within the margin. Agreement between methods doesn't show that they're right.", "quantities": [{"quantity": "adsorption energy, in eV", "methods_and_checks": ["Plane-wave PAW DFT, with one adsorbate in a periodic slab's cell. A learned potential proposed the poses, r²SCAN+rVV10 relaxed the best, and the other functionals took its lowest structure, which they relaxed again on metals and left as it was elsewhere, so another form may be lower in them. Each value is for the lowest structure found in which the adsorbate stays whole, counted from the clean slab and the free adsorbate, and is negative for binding. A member that reacted in every start, or in effect in its lowest structure, is missing. Reactions weren't searched for and no barrier was calculated, so a member with no remark on a lower product may be only metastable too. Members can also differ in their cell, as each one's coverage shows, and unlike surfaces in their slab's thickness and in how fully they're ended."], "members": [{"member": "diamond(111), with one H on each top C atom", "note": "1.1 per nm²; no bond to the surface; its class is unchecked against measurements", "r²SCAN+rVV10": -0.25, "rev-vdW-DF2": -0.21, "RPBE-D3": -0.23, "HSE06-D3": -0.24, "ωB97M-V": -0.28}, {"member": "4H-SiC(000-1), with one H on each top C atom", "note": "1.0 per nm²; no bond to the surface; its class is unchecked against measurements", "r²SCAN+rVV10": -0.28, "rev-vdW-DF2": -0.26, "RPBE-D3": -0.33, "HSE06-D3": -0.32, "ωB97M-V": -0.31}, {"member": "4H-SiC(0001), with one H on each top Si atom", "note": "1.0 per nm²; no bond to the surface; its class is unchecked against measurements", "r²SCAN+rVV10": -0.22, "rev-vdW-DF2": -0.21, "RPBE-D3": -0.24, "HSE06-D3": -0.27, "ωB97M-V": -0.25}, {"member": "Si(111), with one H on each top Si atom", "note": "0.9 per nm²; no bond to the surface; its class is unchecked against measurements", "r²SCAN+rVV10": -0.22, "rev-vdW-DF2": -0.21, "RPBE-D3": -0.21, "HSE06-D3": -0.24, "ωB97M-V": -0.25}, {"member": "Ge(111), with one H on each top Ge atom", "note": "0.8 per nm²; no bond to the surface; its class is unchecked against measurements", "r²SCAN+rVV10": -0.23, "rev-vdW-DF2": -0.2, "RPBE-D3": -0.22, "HSE06-D3": -0.26, "ωB97M-V": -0.26}], "agreement": {"margin": 0.05, "all methods": {"on_each_member's_sign": {"agree": 5, "disagree": 0}, "on_each_pair's_order": {"agree": 0, "disagree": 0, "too_close_to_tell": 10}}, "rev-vdW-DF2 against r²SCAN+rVV10": {"on_each_member's_sign": {"agree": 5, "disagree": 0}, "on_each_pair's_order": {"agree": 0, "disagree": 0, "too_close_to_tell": 10}, "mean_difference": 0.022, "mean_absolute_difference_as_percent_of_the_mean_size": 9.2, "mean_absolute_difference_in_changes_between_members_as_percent_of_their_mean_size": null}, "RPBE-D3 against r²SCAN+rVV10": {"on_each_member's_sign": {"agree": 5, "disagree": 0}, "on_each_pair's_order": {"agree": 2, "disagree": 0, "too_close_to_tell": 8}, "mean_difference": -0.006, "mean_absolute_difference_as_percent_of_the_mean_size": 9.2, "mean_absolute_difference_in_changes_between_members_as_percent_of_their_mean_size": null}, "HSE06-D3 against r²SCAN+rVV10": {"on_each_member's_sign": {"agree": 5, "disagree": 0}, "on_each_pair's_order": {"agree": 1, "disagree": 0, "too_close_to_tell": 9}, "mean_difference": -0.026, "mean_absolute_difference_as_percent_of_the_mean_size": 12.5, "mean_absolute_difference_in_changes_between_members_as_percent_of_their_mean_size": null}, "ωB97M-V against r²SCAN+rVV10": {"on_each_member's_sign": {"agree": 5, "disagree": 0}, "on_each_pair's_order": {"agree": 2, "disagree": 0, "too_close_to_tell": 8}, "mean_difference": -0.03, "mean_absolute_difference_as_percent_of_the_mean_size": 12.5, "mean_absolute_difference_in_changes_between_members_as_percent_of_their_mean_size": null}}}]}